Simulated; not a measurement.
{"material": "R-3m Ge₄As₂Te₇(0001) on R-3m BaTiF₆(11-20)", "family": "junctions of semiconductors and insulators", "design": {"substrate": "BaTiF6", "film": "Ge4As2Te7", "fit": 1}, "method": "One abrupt interface between two stoichiometric slabs in vacuum, at 0 K, with the film strained to the substrate. Indices are on the axes of each space group's standard setting. Each crystal was relaxed beforehand in r²SCAN+rVV10 in VASP. The learned potential PET-MAD ranked its faces and endings, and with D3 chose the arrangement, and but for magnetic metals and some other magnets set the film's thinning and inner displacements and each slab's far face, which DFT holds as they are. r²SCAN+rVV10 in our DFT code (PAW, 480 eV, dipole correction) relaxed up to 6 Å on each side of the interface, and the same atoms of each slab alone, for up to three pairs of endings. The values are those of the pair with the highest work of separation less the cost of its two cuts, which is the potential's less what the bare slabs gain in DFT. Band edges are those of the unstrained bulk crystals in HSE06, plus any spin–orbit shift, lined up by the atoms' potentials in each slab's middle, and followed to the interface along any field there. The spin–orbit shifts of Ge₄As₂Te₇ are HSE06's own, on that build. They're how far the whole zone's edges move, against the mean potential, when the coupling is turned on. The spin–orbit shifts of BaTiF₆ are from r²SCAN in VASP. A bare slab's levels follow its field only until a band edge reaches the Fermi level, but the dipole follows it all the way, as the joined cell's levels do.", "check_against_measurements": {"summary": "The valence offsets were compared with published measurements on 103 pairs, whatever face was measured, and the conduction offsets on 40, many of them derived from measured gaps. They were 0.91 and 0.93 eV off (root mean square). Half of the valence offsets were within 0.38 eV, but 19 missed by over 1 eV, and the worst by 3.9 eV. Sorted afterwards, those with a face that is said to be made neutral by a partly filled plane, or with a warning of a field, did no better than predicting no change, and those with a gap of over 6 eV were about 1.2 eV off. The work and the dipole are unchecked. About a fifth of the library was added after this comparison: most of its magnets, ordered alloys and semimetals, every crystal of over 24 atoms, and those with Pr, Nd or a noble gas.", "properties": {"valence offset": {"bar": "missed, with a mean error in a change of 0.92 eV, against a bar of 0.35 and 1.76 for predicting no change", "least_change_taken_as_resolved": "0.95 eV"}, "conduction offset": {"bar": "missed, with a mean error in a change of 0.70 eV, against a bar of 0.35 and 1.42 for predicting no change", "least_change_taken_as_resolved": "0.95 eV"}}}, "known_limit": "Our DFT code often warns that a k-mesh, which is shifted off Γ, lacks the crystal's symmetry. For 107 bulk crystals with that warning, the HSE06 gaps were within 0.1 eV of VASP's. Its effect on the slabs is untested.", "warnings": ["Nothing tests how far the two crystals would react in time, or whether this interface could be grown. Other faces, endings or oxygen contents can give very different values."], "caution": "Some of these results are doubtful; see the notes after them.", "substrate": {"formula": "BaTiF6", "space_group": "R-3m", "lattice_lengths_A": [7.346, 7.346, 7.177], "face": "(11-20)", "cells_in_the_ending": 1, "outer_planes_before_relaxing": "F₂, BaTiF₂ at 1.3 Å, F₂ at 2.6 Å", "on_the_relaxed_bare_face": "each element's outermost atom lies at a depth of 0.0 Å for F, 1.2 Å for Ti and 1.4 Å for Ba", "hse06_gap_eV": 6.64, "r2scan_rvv10_gap_without_spin_orbit_coupling_eV": 4.98, "spin_orbit_coupling_included": true, "bare_ionisation_energy_eV": 10.69, "bare_electron_affinity_eV": 4.06}, "film": {"formula": "Ge4As2Te7", "space_group": "R-3m", "lattice_lengths_A": [4.142, 4.142, 70.963], "face": "(0001)", "cells_in_the_ending": 1, "outer_planes_before_relaxing": "Te, As at 1.5 Å", "on_the_relaxed_bare_face": "each element's outermost atom lies at a depth of 0.0 Å for Te, 1.5 Å for As and 5.0 Å for Ge", "note": "The lattice lengths are the unstrained crystal's, and the bare levels the strained film's.", "hse06_gap_eV": 0.12, "r2scan_rvv10_gap_without_spin_orbit_coupling_eV": 0.11, "spin_orbit_coupling_included": true, "bare_ionisation_energy_eV": null, "bare_electron_affinity_eV": null}, "fit": "6 cells of Ge₄As₂Te₇(0001) on 3 of BaTiF₆(11-20), with [10-10] along [0001], in 91.3 Å² and 198 atoms; the film is strained by +2.4% and +0.0% in the plane and −0.8% along its normal", "values": {"valence_offset_eV": 6.05, "conduction_offset_eV": -0.47, "work_of_separation_J_per_m2": 0.2, "shortest_distance_across_A": 3.11, "interface_dipole_eV": -0.1, "alignment": "straddling (type I), with the lower conduction edge in Ge₄As₂Te₇ and the higher valence edge in Ge₄As₂Te₇"}, "standard_errors": {}, "definitions": {"valence_offset_eV": "The film's valence edge less the substrate's.", "conduction_offset_eV": "The film's conduction edge less the substrate's.", "work_of_separation_J_per_m2": "The energy to part the interface into two relaxed slabs, with the film still strained.", "shortest_distance_across_A": "The shortest distance between an atom of the substrate and one of the film.", "interface_dipole_eV": "How far joining raises the film's levels against the substrate's, from where a common vacuum level puts them."}, "search": ["the learned potential PET-MAD, with D3's dispersion, relaxed 32 placings, and has a work of separation of 0.28 J/m² for this one", "BaTiF₆ ends, before relaxing and in one cell of its face, in F₂, BaTiF₂ at 1.3 Å, F₂ at 2.6 Å", "Ge₄As₂Te₇ ends, before relaxing and in one cell of its face, in Te, As at 1.5 Å"], "other_endings": [], "bonding": "shortest distance across 3.11 Å (Te–F, the film's atom first); contacts within 1.17 times their covalent radii and 0.7 Å of both atoms' shortest: none", "structure": {"cell_A": [[3.526, 6.251, 0.0], [-11.082, 6.251, 0.0], [0.0, 0.0, 53.76]], "symbols": "F F Ba Ti F F F F F F Ba Ti F F F F F F Ba Ti F F F F F F Ba Ti F F F F F F Ba Ti F F F F F F Ba Ti F F F F F F Ba Ti F F F F F F Ba Ti F F F F F F Ba Ti F F F F F F Ba Ti F F F F F F Ba Ti F F F F F F Ba Ti F F F F F F Ba Ti F F F F F F Ba Ti F F F F F F Ba Ti F F F F Te As Te Ge Te Ge Te Ge Te Ge Te As Te Te As Te Ge Te Ge Te Ge Te Ge Te As Te Te As Te Ge Te Ge Te Ge Te Ge Te As Te Te As Te Ge Te Ge Te Ge Te Ge Te As Te Te As Te Ge Te Ge Te Ge Te Ge Te As Te Te As Te Ge Te Ge Te Ge Te Ge Te As Te", "substrate_atoms": 120, "positions_from_the_learned_potential_A": [[-6.82, 3.91, 6.53], [-5.6, 8.59, 6.53], [-11.08, 6.25, 7.94], [-4.45, 9.38, 7.72], [-3.58, 7.69, 7.73], [-5.31, 11.06, 7.74], [-5.6, 8.74, 9.1], [-3.29, 10.01, 9.1], [-2.58, 6.87, 10.24], [-9.85, 5.63, 10.24], [-6.88, 9.38, 11.53], [-8.65, 6.25, 11.53], [-7.9, 4.53, 11.53], [-4.52, 7.97, 11.53], [-9.85, 5.63, 12.82], [-2.57, 6.87, 12.82], [-3.24, 9.99, 13.91], [-5.66, 8.76, 13.91], [-7.56, 12.5, 15.2], [-4.45, 9.38, 15.2], [-3.7, 7.66, 15.2], [-5.2, 11.1, 15.2], [-5.66, 8.76, 16.5], [-3.24, 9.99, 16.5], [-2.57, 6.87, 17.58], [-9.85, 5.63, 17.58], [-6.89, 9.38, 18.89], [-8.64, 6.25, 18.84], [-7.88, 4.55, 18.9], [-4.54, 7.95, 18.9], [-9.82, 5.6, 20.17], [-2.61, 6.9, 20.17], [-3.28, 9.98, 21.39], [-5.62, 8.78, 21.4], [-6.21, 6.26, 22.41], [-4.44, 9.38, 22.75], [-3.66, 7.65, 22.75], [-5.23, 11.1, 22.77], [-5.63, 8.67, 23.98], [-6.78, 3.83, 23.97], [-8.17, 10.16, 6.53], [0.61, 2.34, 6.53], [-1.34, 6.25, 7.94], [-9.32, 9.38, 7.72], [-8.45, 7.69, 7.73], [0.9, 4.81, 7.74], [0.62, 2.49, 9.1], [-8.16, 10.01, 9.1], [-7.45, 6.87, 10.24], [-0.11, 5.63, 10.24], [-0.67, 3.13, 11.53], [1.09, 6.25, 11.53], [1.84, 4.53, 11.53], [-9.39, 7.97, 11.53], [-0.12, 5.63, 12.82], [-7.44, 6.87, 12.82], [-8.11, 9.99, 13.91], [0.56, 2.51, 13.91], [-1.34, 6.25, 15.2], [-9.32, 9.38, 15.2], [-8.57, 7.66, 15.2], [1.02, 4.84, 15.2], [0.56, 2.51, 16.5], [-8.11, 9.99, 16.5], [-7.44, 6.87, 17.58], [-0.12, 5.63, 17.58], [-0.67, 3.12, 18.88], [1.09, 6.25, 18.85], [1.84, 4.55, 18.88], [-9.41, 7.95, 18.9], [-0.1, 5.61, 20.17], [-7.46, 6.89, 20.17], [-8.2, 10.07, 21.33], [0.61, 2.5, 21.4], [-11.02, 6.29, 22.41], [1.78, 3.19, 22.71], [-8.4, 7.78, 22.75], [0.83, 4.81, 22.74], [0.72, 2.41, 24.02], [-8.13, 10.31, 23.87], [-1.96, 3.91, 6.53], [-0.74, 8.59, 6.53], [-6.21, 6.25, 7.94], [-3.1, 3.13, 7.72], [-2.24, 1.44, 7.73], [-3.97, 4.81, 7.74], [-4.25, 2.49, 9.1], [-1.95, 3.76, 9.1], [2.29, 6.87, 10.24], [-4.98, 5.63, 10.24], [-2.02, 9.38, 11.53], [-3.78, 6.25, 11.53], [-3.03, 4.53, 11.53], [0.35, 7.97, 11.53], [-4.98, 5.63, 12.82], [2.3, 6.87, 12.82], [-1.9, 3.74, 13.91], [-4.31, 2.51, 13.91], [-6.21, 6.25, 15.2], [-3.11, 3.13, 15.2], [-2.36, 1.41, 15.2], [-3.85, 4.84, 15.2], [-4.31, 2.51, 16.5], [-1.9, 3.74, 16.5], [2.3, 6.87, 17.58], [-4.98, 5.63, 17.58], [-2.01, 9.37, 18.89], [-3.78, 6.25, 18.84], [-3.02, 4.56, 18.9], [0.34, 7.96, 18.88], [-4.97, 5.62, 20.17], [2.28, 6.89, 20.17], [-1.97, 3.73, 21.38], [-4.23, 2.42, 21.31], [-1.41, 6.2, 22.4], [-3.13, 3.05, 22.69], [-2.18, 1.43, 22.74], [-4.03, 4.71, 22.72], [-0.79, 8.43, 23.84], [-2.06, 3.84, 23.99], [-0.88, 5.08, 47.23], [-7.33, 11.38, 45.72], [1.58, 5.1, 43.86], [-8.41, 9.33, 42.22], [-7.02, 11.36, 40.42], [1.42, 5.17, 38.74], [-8.19, 9.28, 36.97], [-7.23, 11.42, 35.24], [1.62, 5.1, 33.52], [-0.93, 1.0, 31.74], [-7.05, 11.35, 30.11], [1.47, 5.3, 28.2], [-8.16, 5.18, 26.73], [-4.57, 7.16, 47.23], [0.06, 7.21, 45.72], [-2.11, 7.18, 43.86], [-1.02, 5.16, 42.22], [0.37, 7.2, 40.42], [-2.27, 7.25, 38.74], [-0.81, 5.11, 36.97], [0.16, 7.25, 35.24], [-2.07, 7.19, 33.52], [-4.63, 3.09, 31.74], [0.36, 7.22, 30.08], [-2.24, 7.35, 28.22], [-0.75, 0.98, 26.68], [-4.49, 3.0, 47.23], [0.14, 3.05, 45.72], [-2.03, 3.02, 43.86], [-0.94, 0.99, 42.22], [0.46, 3.03, 40.42], [-2.19, 3.08, 38.74], [-0.72, 0.94, 36.97], [0.24, 3.08, 35.24], [-1.99, 3.02, 33.52], [-1.02, 5.17, 31.74], [0.42, 3.04, 30.11], [-2.19, 3.22, 28.24], [-8.2, 9.26, 26.73], [-8.27, 9.25, 47.23], [-3.64, 9.3, 45.72], [-5.81, 9.27, 43.86], [-4.71, 7.24, 42.22], [-3.32, 9.28, 40.42], [-5.96, 9.33, 38.74], [-4.5, 7.19, 36.97], [-3.53, 9.33, 35.24], [-5.76, 9.27, 33.52], [-8.32, 5.17, 31.74], [-3.34, 9.29, 30.1], [-5.97, 9.41, 28.27], [-4.46, 3.15, 26.74], [-8.18, 5.08, 47.23], [-3.55, 5.13, 45.72], [-5.72, 5.1, 43.86], [-4.63, 3.07, 42.22], [-3.24, 5.11, 40.42], [-5.88, 5.17, 38.74], [-4.42, 3.02, 36.97], [-3.45, 5.17, 35.24], [-5.68, 5.1, 33.52], [-4.71, 7.25, 31.74], [-3.26, 5.13, 30.08], [-5.85, 5.25, 28.22], [-0.79, 5.2, 26.7], [-0.8, 0.91, 47.23], [-7.25, 7.21, 45.72], [-9.42, 7.18, 43.86], [-8.32, 5.16, 42.22], [-6.93, 7.2, 40.42], [-9.57, 7.25, 38.74], [-8.11, 5.11, 36.97], [-7.14, 7.25, 35.24], [-9.37, 7.19, 33.52], [-8.41, 9.34, 31.74], [-6.97, 7.22, 30.11], [-9.54, 7.32, 28.22], [-4.5, 7.24, 26.71]], "relaxed_positions_A": [[-6.82, 3.91, 6.53], [-5.6, 8.59, 6.53], [-11.08, 6.25, 7.94], [-4.45, 9.38, 7.72], [-3.58, 7.69, 7.73], [-5.31, 11.06, 7.74], [-5.6, 8.74, 9.1], [-3.29, 10.01, 9.1], [-2.58, 6.87, 10.24], [-9.85, 5.63, 10.24], [-6.88, 9.38, 11.53], [-8.65, 6.25, 11.53], [-7.9, 4.53, 11.53], [-4.52, 7.97, 11.53], [-9.85, 5.63, 12.82], [-2.57, 6.87, 12.82], [-3.24, 9.99, 13.91], [-5.66, 8.76, 13.91], [-7.56, 12.5, 15.2], [-4.45, 9.38, 15.2], [-3.7, 7.66, 15.2], [-5.2, 11.1, 15.2], [-5.66, 8.76, 16.5], [-3.24, 9.99, 16.5], [-2.57, 6.87, 17.58], [-9.85, 5.63, 17.58], [-6.88, 9.38, 18.94], [-8.64, 6.25, 18.85], [-7.9, 4.54, 18.88], [-4.53, 7.96, 18.87], [-9.83, 5.63, 20.17], [-2.59, 6.87, 20.17], [-3.29, 9.99, 21.32], [-5.61, 8.76, 21.32], [-6.22, 6.25, 22.48], [-4.45, 9.37, 22.7], [-3.66, 7.65, 22.68], [-5.24, 11.09, 22.69], [-5.65, 8.65, 23.88], [-6.76, 3.83, 23.88], [-8.17, 10.16, 6.53], [0.61, 2.34, 6.53], [-1.34, 6.25, 7.94], [-9.32, 9.38, 7.72], [-8.45, 7.69, 7.73], [0.9, 4.81, 7.74], [0.62, 2.49, 9.1], [-8.16, 10.01, 9.1], [-7.45, 6.87, 10.24], [-0.11, 5.63, 10.24], [-0.67, 3.13, 11.53], [1.09, 6.25, 11.53], [1.84, 4.53, 11.53], [-9.39, 7.97, 11.53], [-0.12, 5.63, 12.82], [-7.44, 6.87, 12.82], [-8.11, 9.99, 13.91], [0.56, 2.51, 13.91], [-1.34, 6.25, 15.2], [-9.32, 9.38, 15.2], [-8.57, 7.66, 15.2], [1.02, 4.84, 15.2], [0.56, 2.51, 16.5], [-8.11, 9.99, 16.5], [-7.44, 6.87, 17.58], [-0.12, 5.63, 17.58], [-0.67, 3.12, 18.93], [1.09, 6.25, 18.86], [1.84, 4.54, 18.86], [-9.4, 7.96, 18.88], [-0.11, 5.63, 20.16], [-7.45, 6.87, 20.17], [-8.18, 10.07, 21.27], [0.62, 2.51, 21.32], [-11.03, 6.3, 22.48], [1.79, 3.18, 22.66], [-8.43, 7.75, 22.66], [0.88, 4.83, 22.66], [0.67, 2.43, 23.91], [-8.1, 10.26, 23.8], [-1.96, 3.91, 6.53], [-0.74, 8.59, 6.53], [-6.21, 6.25, 7.94], [-3.1, 3.13, 7.72], [-2.24, 1.44, 7.73], [-3.97, 4.81, 7.74], [-4.25, 2.49, 9.1], [-1.95, 3.76, 9.1], [2.29, 6.87, 10.24], [-4.98, 5.63, 10.24], [-2.02, 9.38, 11.53], [-3.78, 6.25, 11.53], [-3.03, 4.53, 11.53], [0.35, 7.97, 11.53], [-4.98, 5.63, 12.82], [2.3, 6.87, 12.82], [-1.9, 3.74, 13.91], [-4.31, 2.51, 13.91], [-6.21, 6.25, 15.2], [-3.11, 3.13, 15.2], [-2.36, 1.41, 15.2], [-3.85, 4.84, 15.2], [-4.31, 2.51, 16.5], [-1.9, 3.74, 16.5], [2.3, 6.87, 17.58], [-4.98, 5.63, 17.58], [-2.02, 9.37, 18.94], [-3.78, 6.25, 18.85], [-3.03, 4.54, 18.88], [0.35, 7.96, 18.86], [-4.98, 5.63, 20.17], [2.29, 6.87, 20.17], [-1.96, 3.73, 21.31], [-4.24, 2.42, 21.25], [-1.4, 6.19, 22.46], [-3.14, 3.06, 22.66], [-2.22, 1.42, 22.67], [-4.01, 4.74, 22.65], [-0.81, 8.48, 23.78], [-2.02, 3.83, 23.9], [-0.88, 5.08, 47.25], [-7.33, 11.38, 45.73], [1.58, 5.1, 43.88], [-8.41, 9.32, 42.24], [-7.02, 11.36, 40.44], [1.43, 5.16, 38.76], [-8.19, 9.27, 36.99], [-7.23, 11.41, 35.26], [1.62, 5.1, 33.54], [-0.93, 1.0, 31.76], [-7.03, 11.35, 30.09], [1.44, 5.3, 28.18], [-8.12, 5.23, 26.71], [-4.57, 7.16, 47.25], [0.06, 7.21, 45.73], [-2.11, 7.18, 43.88], [-1.02, 5.15, 42.24], [0.37, 7.19, 40.44], [-2.27, 7.25, 38.76], [-0.8, 5.1, 36.99], [0.16, 7.25, 35.26], [-2.07, 7.18, 33.54], [-4.63, 3.08, 31.76], [0.38, 7.23, 30.05], [-2.26, 7.34, 28.19], [-0.69, 0.94, 26.65], [-4.49, 2.99, 47.25], [0.14, 3.04, 45.73], [-2.03, 3.01, 43.88], [-0.94, 0.99, 42.24], [0.46, 3.03, 40.44], [-2.18, 3.08, 38.76], [-0.72, 0.94, 36.99], [0.25, 3.08, 35.26], [-1.98, 3.02, 33.54], [-1.02, 5.17, 31.76], [0.45, 3.03, 30.1], [-2.27, 3.23, 28.29], [-8.21, 9.29, 26.75], [-8.27, 9.24, 47.25], [-3.63, 9.29, 45.73], [-5.8, 9.26, 43.88], [-4.71, 7.24, 42.24], [-3.32, 9.28, 40.44], [-5.96, 9.33, 38.76], [-4.5, 7.19, 36.99], [-3.53, 9.33, 35.26], [-5.76, 9.27, 33.54], [-8.32, 5.17, 31.76], [-3.32, 9.29, 30.09], [-6.06, 9.4, 28.31], [-4.45, 3.15, 26.75], [-8.18, 5.08, 47.25], [-3.55, 5.13, 45.73], [-5.72, 5.1, 43.88], [-4.63, 3.07, 42.24], [-3.24, 5.11, 40.44], [-5.88, 5.16, 38.76], [-4.41, 3.02, 36.99], [-3.45, 5.16, 35.26], [-5.68, 5.1, 33.54], [-4.71, 7.25, 31.76], [-3.24, 5.13, 30.06], [-5.88, 5.26, 28.18], [-0.78, 5.24, 26.69], [-0.79, 0.91, 47.25], [-7.24, 7.21, 45.73], [-9.41, 7.18, 43.88], [-8.32, 5.15, 42.24], [-6.93, 7.19, 40.44], [-9.57, 7.25, 38.76], [-8.11, 5.1, 36.99], [-7.14, 7.25, 35.26], [-9.37, 7.18, 33.54], [-8.41, 9.33, 31.76], [-6.94, 7.23, 30.08], [-9.55, 7.31, 28.18], [-4.47, 7.22, 26.69]], "largest_force_eV_per_A": 0.022}, "notes_on_the_results": {"warnings": ["Alone, the slab of BaTiF₆ carries a field, by which its bare levels were moved 0.12 eV.", "The slab of Ge₄As₂Te₇ carries a field, by which its levels are put 0.14 eV higher at the interface than in its middle. The values are less sure for that.", "Spin–orbit coupling may close or invert Ge₄As₂Te₇'s gap, so its edges may be out by a few tenths of an eV.", "The comparison with measurements had no search of the whole zone, and took every spin–orbit shift from r²SCAN, so it doesn't test how the edges of Ge₄As₂Te₇ are found here."], "why_null": "Values of bare_ionisation_energy_eV and bare_electron_affinity_eV that aren't known to be sound are left out."}, "run_times": ["structure search with the learned potential PET-MAD and D3 (198 atoms): 414 s on 16 vCPUs (AMD EPYC).", "r²SCAN+rVV10 potentials and edges of a bulk crystal in our DFT code, 2 runs (8 to 13 atoms): 5 to 8 s each on 16 vCPUs (AMD EPYC).", "HSE06 band edges of a bulk crystal in our DFT code, 2 runs (8 to 13 atoms): 7 to 43 s each on 16 vCPUs (AMD EPYC).", "r²SCAN+rVV10 relaxation of a slab in our DFT code, 3 runs (78 to 198 atoms): 78 to 696 s each on 16 vCPUs (AMD EPYC).", "r²SCAN+rVV10 single point of a slab in our DFT code, 3 runs (78 to 198 atoms): 88 to 773 s each on 16 vCPUs (Intel Xeon).", "HSE06 band edges of BaTiF₆, at listed points and over the zone, in our DFT code (8 atoms): 14 s on 16 vCPUs (AMD EPYC).", "HSE06 band edges of Ge₄As₂Te₇, at listed points and over the zone, in our DFT code (13 atoms): 103 s on 16 vCPUs (AMD EPYC).", "HSE06 band edges of Ge₄As₂Te₇ over the zone, without and with spin–orbit coupling, each started from r²SCAN, in our DFT code (13 atoms): 436 s on 16 vCPUs (Intel Xeon)."]}